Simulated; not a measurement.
{"series": "Ordered monolayers: R = benzyl; R–PO(OH)₂ → RPO₃H* + H*", "what_changes": "the face", "about": "These values are gathered from the members' own records, and the series may have further members that aren't given here. A pair of members is compared in the methods that have both. The methods disagree on it if two put it in opposite orders, each by more than any stated margin, and it's otherwise too close to tell if one is within that margin. Signs are counted likewise. A percentage is null where the mean size is within the margin. Agreement between methods doesn't show that they're right.", "quantities": [{"quantity": "the energy of the equation, per molecule, in eV", "methods_and_checks": ["Plane-wave PAW DFT in VASP 6.6.1, at 0 K with no vibrations. rev-vdW-DF2 relaxed the structures, and r²SCAN+rVV10, optB88-vdW and BEEF-vdW are single points on those. Each member's value is that of its density nearest to close packing, of up to three, leaving out any so crowded that a sparser layer is over 0.1 eV lower per molecule and lower even per area, and if possible any with an unbound molecule. Its note gives that density, which also moves its values. These calculations missed our marks against measured monolayers, as their changes of work function are off by 69 to 87%, mostly too negative, and their energies are unchecked. A second, harder search of 55 random layers found a packing over 0.1 eV lower for 3 of them, by up to 0.3 eV (16%). It moved their changes of work function, which depend strongly on the packing, by about 0.14 eV (12%) on average, and by up to 1.6 eV."], "members": [{"member": "bare AlN(10-10)", "note": "At 4.32 molecules per nm². Protons moved as it relaxed. In each cell the molecules have given 4 to the face, where by the equation they give 2. The values are of the relaxed structure. The molecules have pulled 1 Al a cell out of the face, so they may go on to etch it.", "rev-vdW-DF2": -5.91, "r²SCAN+rVV10": -6.31, "optB88-vdW": -6.31, "BEEF-vdW": -5.61}, {"member": "bare Cu₂O(111)", "note": "At 3.23 molecules per nm². One of the face's Cu has moved by 1.4 Å under the layer, and the values include that change of the face.", "rev-vdW-DF2": -2.53, "r²SCAN+rVV10": -2.75, "optB88-vdW": -2.8, "BEEF-vdW": -2.07}, {"member": "bare GaN(10-10)", "note": "At 4.06 molecules per nm². Protons moved as it relaxed. In each cell the molecules have given 3 to the face, where by the equation they give 2. The values are of the relaxed structure.", "rev-vdW-DF2": -4.58, "r²SCAN+rVV10": -4.95, "optB88-vdW": -4.91, "BEEF-vdW": -4.16}, {"member": "bare anatase TiO₂(101)", "note": "At 5.17 molecules per nm². Protons moved as it relaxed. In each cell the molecules have given 1 to the face, where by the equation they give 2. The values are of the relaxed structure.", "rev-vdW-DF2": -1.94, "r²SCAN+rVV10": -2.21, "optB88-vdW": -2.27, "BEEF-vdW": -1.07}, {"member": "bare monoclinic HfO₂(-111)", "note": "At 4.58 molecules per nm². A proton has passed between the cell's heads, which hold 0 and 2 acidic H, so the equation gives only their average form.", "rev-vdW-DF2": -2.93, "r²SCAN+rVV10": -3.21, "optB88-vdW": -3.23, "BEEF-vdW": -2.21}, {"member": "bare monoclinic HfO₂(001)", "note": "At 3.79 molecules per nm². One of the face's O has moved by 0.8 Å under the layer, and the values include that change of the face.", "rev-vdW-DF2": -3.65, "r²SCAN+rVV10": -4.02, "optB88-vdW": -3.97, "BEEF-vdW": -2.79}, {"member": "bare monoclinic WO₃(001)", "note": "At 3.69 molecules per nm². Protons moved as it relaxed. In each cell the molecules have given none to the face, where by the equation they give 2. The values are of the relaxed structure.", "rev-vdW-DF2": -2.36, "r²SCAN+rVV10": -2.5, "optB88-vdW": -2.64, "BEEF-vdW": -1.72}, {"member": "bare monoclinic ZrO₂(-111)", "note": "At 4.51 molecules per nm². A proton has passed between the cell's heads, which hold 0 and 2 acidic H, so the equation gives only their average form.", "rev-vdW-DF2": -2.8, "r²SCAN+rVV10": -3.08, "optB88-vdW": -3.1, "BEEF-vdW": -2.08}, {"member": "bare rutile SnO₂(110)", "note": "At 3.11 molecules per nm². A proton has passed between the cell's heads, which hold 0 and 2 acidic H, so the equation gives only their average form.", "rev-vdW-DF2": -3.54, "r²SCAN+rVV10": -4.0, "optB88-vdW": -3.82, "BEEF-vdW": -2.94}, {"member": "bare rutile TiO₂(110)", "note": "At 3.49 molecules per nm². Protons moved as it relaxed. In each cell the molecules have given 1 to the face, where by the equation they give 2. The values are of the relaxed structure.", "rev-vdW-DF2": -2.64, "r²SCAN+rVV10": -2.92, "optB88-vdW": -2.96, "BEEF-vdW": -1.93}, {"member": "bare wurtzite ZnO(10-10)", "note": "At 3.98 molecules per nm². Protons moved as it relaxed. In each cell the molecules have given 3 to the face, where by the equation they give 2. The values are of the relaxed structure.", "rev-vdW-DF2": -3.25, "r²SCAN+rVV10": -3.57, "optB88-vdW": -3.58, "BEEF-vdW": -2.72}, {"member": "bare α-Al₂O₃(0001)", "note": "At 5.11 molecules per nm². Protons moved as it relaxed. In each cell the molecules have given 4 to the face, where by the equation they give 2. The values are of the relaxed structure. The molecules have pulled 1 Al a cell out of the face, so they may go on to etch it.", "rev-vdW-DF2": -3.42, "r²SCAN+rVV10": -3.73, "optB88-vdW": -3.78, "BEEF-vdW": -2.56}], "agreement": {"margin": 0.1, "all methods": {"on_each_member's_sign": {"agree": 12, "disagree": 0}, "on_each_pair's_order": {"agree": 60, "disagree": 3, "too_close_to_tell": 3}}, "r²SCAN+rVV10 against rev-vdW-DF2": {"on_each_member's_sign": {"agree": 12, "disagree": 0}, "on_each_pair's_order": {"agree": 65, "disagree": 0, "too_close_to_tell": 1}, "mean_difference": -0.308, "mean_absolute_difference_as_percent_of_the_mean_size": 9.4, "mean_absolute_difference_in_changes_between_members_as_percent_of_their_mean_size": 8.2}, "optB88-vdW against rev-vdW-DF2": {"on_each_member's_sign": {"agree": 12, "disagree": 0}, "on_each_pair's_order": {"agree": 65, "disagree": 0, "too_close_to_tell": 1}, "mean_difference": -0.318, "mean_absolute_difference_as_percent_of_the_mean_size": 9.7, "mean_absolute_difference_in_changes_between_members_as_percent_of_their_mean_size": 3.5}, "BEEF-vdW against rev-vdW-DF2": {"on_each_member's_sign": {"agree": 12, "disagree": 0}, "on_each_pair's_order": {"agree": 61, "disagree": 3, "too_close_to_tell": 2}, "mean_difference": 0.641, "mean_absolute_difference_as_percent_of_the_mean_size": 19.4, "mean_absolute_difference_in_changes_between_members_as_percent_of_their_mean_size": 18.4}}}, {"quantity": "the change of work function, in eV", "methods_and_checks": ["Plane-wave PAW DFT in VASP 6.6.1, at 0 K with no vibrations. rev-vdW-DF2 relaxed the structures, and r²SCAN+rVV10, optB88-vdW and BEEF-vdW are single points on those. Each member's value is that of its density nearest to close packing, of up to three, leaving out any so crowded that a sparser layer is over 0.1 eV lower per molecule and lower even per area, and if possible any with an unbound molecule. Its note gives that density, which also moves its values. These calculations missed our marks against measured monolayers, as their changes of work function are off by 69 to 87%, mostly too negative, and their energies are unchecked. A second, harder search of 55 random layers found a packing over 0.1 eV lower for 3 of them, by up to 0.3 eV (16%). It moved their changes of work function, which depend strongly on the packing, by about 0.14 eV (12%) on average, and by up to 1.6 eV."], "members": [{"member": "bare AlN(10-10)", "note": "At 4.32 molecules per nm². Protons moved as it relaxed. In each cell the molecules have given 4 to the face, where by the equation they give 2. The values are of the relaxed structure. The molecules have pulled 1 Al a cell out of the face, so they may go on to etch it.", "rev-vdW-DF2": 0.19, "r²SCAN+rVV10": 0.31, "optB88-vdW": 0.2, "BEEF-vdW": 0.37}, {"member": "bare Cu₂O(111)", "note": "At 3.23 molecules per nm². One of the face's Cu has moved by 1.4 Å under the layer, and the values include that change of the face.", "rev-vdW-DF2": -0.89, "r²SCAN+rVV10": -0.9, "optB88-vdW": -0.89, "BEEF-vdW": -0.76}, {"member": "bare GaN(10-10)", "note": "At 4.06 molecules per nm². Protons moved as it relaxed. In each cell the molecules have given 3 to the face, where by the equation they give 2. The values are of the relaxed structure.", "rev-vdW-DF2": 0.6, "r²SCAN+rVV10": 0.73, "optB88-vdW": 0.62, "BEEF-vdW": 0.79}, {"member": "bare anatase TiO₂(101)", "note": "At 5.17 molecules per nm². Protons moved as it relaxed. In each cell the molecules have given 1 to the face, where by the equation they give 2. The values are of the relaxed structure.", "rev-vdW-DF2": -1.24, "r²SCAN+rVV10": -1.2, "optB88-vdW": -1.24, "BEEF-vdW": -1.2}, {"member": "bare monoclinic HfO₂(-111)", "note": "At 4.58 molecules per nm². A proton has passed between the cell's heads, which hold 0 and 2 acidic H, so the equation gives only their average form.", "rev-vdW-DF2": -1.19, "r²SCAN+rVV10": -1.13, "optB88-vdW": -1.19, "BEEF-vdW": -1.1}, {"member": "bare monoclinic HfO₂(001)", "note": "At 3.79 molecules per nm². One of the face's O has moved by 0.8 Å under the layer, and the values include that change of the face.", "rev-vdW-DF2": -1.83, "r²SCAN+rVV10": -1.84, "optB88-vdW": -1.84, "BEEF-vdW": -1.79}, {"member": "bare monoclinic WO₃(001)", "note": "At 3.69 molecules per nm². Protons moved as it relaxed. In each cell the molecules have given none to the face, where by the equation they give 2. The values are of the relaxed structure.", "rev-vdW-DF2": -1.79, "r²SCAN+rVV10": -1.79, "optB88-vdW": -1.81, "BEEF-vdW": -1.79}, {"member": "bare monoclinic ZrO₂(-111)", "note": "At 4.51 molecules per nm². A proton has passed between the cell's heads, which hold 0 and 2 acidic H, so the equation gives only their average form.", "rev-vdW-DF2": -0.84, "r²SCAN+rVV10": -0.76, "optB88-vdW": -0.83, "BEEF-vdW": -0.73}, {"member": "bare rutile SnO₂(110)", "note": "At 3.11 molecules per nm². A proton has passed between the cell's heads, which hold 0 and 2 acidic H, so the equation gives only their average form.", "rev-vdW-DF2": -1.54, "r²SCAN+rVV10": -1.58, "optB88-vdW": -1.54, "BEEF-vdW": -1.47}, {"member": "bare rutile TiO₂(110)", "note": "At 3.49 molecules per nm². Protons moved as it relaxed. In each cell the molecules have given 1 to the face, where by the equation they give 2. The values are of the relaxed structure.", "rev-vdW-DF2": -1.5, "r²SCAN+rVV10": -1.52, "optB88-vdW": -1.5, "BEEF-vdW": -1.44}, {"member": "bare wurtzite ZnO(10-10)", "note": "At 3.98 molecules per nm². Protons moved as it relaxed. In each cell the molecules have given 3 to the face, where by the equation they give 2. The values are of the relaxed structure.", "rev-vdW-DF2": -0.04, "r²SCAN+rVV10": 0.08, "optB88-vdW": -0.04, "BEEF-vdW": 0.11}, {"member": "bare α-Al₂O₃(0001)", "note": "At 5.11 molecules per nm². Protons moved as it relaxed. In each cell the molecules have given 4 to the face, where by the equation they give 2. The values are of the relaxed structure. The molecules have pulled 1 Al a cell out of the face, so they may go on to etch it.", "rev-vdW-DF2": -0.8, "r²SCAN+rVV10": -0.68, "optB88-vdW": -0.79, "BEEF-vdW": -0.66}], "agreement": {"margin": 0.3, "all methods": {"on_each_member's_sign": {"agree": 10, "disagree": 0, "too_close_to_tell": 2}, "on_each_pair's_order": {"agree": 52, "disagree": 0, "too_close_to_tell": 14}}, "r²SCAN+rVV10 against rev-vdW-DF2": {"on_each_member's_sign": {"agree": 10, "disagree": 0, "too_close_to_tell": 2}, "on_each_pair's_order": {"agree": 52, "disagree": 0, "too_close_to_tell": 14}, "mean_difference": 0.0492, "mean_absolute_difference_as_percent_of_the_mean_size": 6.0, "mean_absolute_difference_in_changes_between_members_as_percent_of_their_mean_size": 8.2}, "optB88-vdW against rev-vdW-DF2": {"on_each_member's_sign": {"agree": 10, "disagree": 0, "too_close_to_tell": 2}, "on_each_pair's_order": {"agree": 53, "disagree": 0, "too_close_to_tell": 13}, "mean_difference": 0.00167, "mean_absolute_difference_as_percent_of_the_mean_size": 0.6, "mean_absolute_difference_in_changes_between_members_as_percent_of_their_mean_size": 1.2}, "BEEF-vdW against rev-vdW-DF2": {"on_each_member's_sign": {"agree": 10, "disagree": 0, "too_close_to_tell": 2}, "on_each_pair's_order": {"agree": 53, "disagree": 0, "too_close_to_tell": 13}, "mean_difference": 0.1, "mean_absolute_difference_as_percent_of_the_mean_size": 9.6, "mean_absolute_difference_in_changes_between_members_as_percent_of_their_mean_size": 7.9}}}]}